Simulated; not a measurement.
{"series": "Diffusion of Ca along interfaces of Rh (fcc)", "what_changes": "the liner or cap", "about": "These values are gathered from the members' own records, and the series may have further members that aren't given here. A pair of members is compared in the methods that have both. The methods disagree on it if two put it in opposite orders, each by more than any stated margin, and it's otherwise too close to tell if one is within that margin. Signs are counted likewise. A percentage is null where the mean size is within the margin. Agreement between methods doesn't show that they're right.", "quantities": [{"quantity": "activation energy in the easiest direction, in eV", "methods_and_checks": ["r²SCAN forms and saddles in the DFT code, from a learned potential's search, with the other methods as single points on those structures, scaled to their own lattices. They're at 0 K, with one defect in a small periodic cell. Each activation energy counts from the lowest state in its own cell, so an interface that binds the mover can have a higher one than the crystal and still carry more. H, B, C, N and O were made to travel only as interstitials. Guests weren't tried inside the liner or cap. This sort missed its lab check, of activation energies along wires' interfaces. Differences between liners or caps were off by 0.39 eV, or 128% of their measured size. Real liners and caps are often amorphous, and ours are crystals."], "members": [{"member": "coincidence interface of Rh(111) with O-terminated α-quartz SiO2(0001)", "note": "For Ca in place of Rh, with one Rh vacancy, at the interface: in this narrow cell it can travel through its periodic image, by a closed row of displaced atoms or by leaving a part of itself behind, which is no lone defect's route. Such forms, and the hops whose proposed paths do so, were set aside. For Ca as an interstitial, or on a site beside an interstitial Rh atom, at the interface: the host can rebuild around it into a structure that is 1.80 eV lower in r²SCAN, at the relaxations' settings. That was set aside, so its forms here are only metastable, and a route through rebuilt ones might have a lower top. For Ca as an interstitial, or on a site beside an interstitial Rh atom, at the interface: it probably lies lower just beyond the searched zone, so it may not stay at the interface.", "r²SCAN": 3.17, "PBEsol": 3.71, "RPBE": 3.49}, {"member": "coincidence interface of Rh(111) with Ti-terminated TiN(111)", "r²SCAN": 2.89, "PBEsol": 3.17, "RPBE": 2.66}, {"member": "coincidence interface of Rh(111) with β-Si3N4(0001)", "note": "For Ca as an interstitial, or on a site beside an interstitial Rh atom, at the interface: it probably lies lower just beyond the searched zone, so it may not stay at the interface.", "r²SCAN": 3.05, "PBEsol": 2.99, "RPBE": 2.75}], "agreement": {"margin": 0.05, "all methods": {"on_each_member's_sign": {"agree": 3, "disagree": 0}, "on_each_pair's_order": {"agree": 2, "disagree": 1}}, "PBEsol against r²SCAN": {"on_each_member's_sign": {"agree": 3, "disagree": 0}, "on_each_pair's_order": {"agree": 2, "disagree": 1}, "mean_difference": 0.253, "mean_absolute_difference_as_percent_of_the_mean_size": 9.7, "mean_absolute_difference_in_changes_between_members_as_percent_of_their_mean_size": 214.3}, "RPBE against r²SCAN": {"on_each_member's_sign": {"agree": 3, "disagree": 0}, "on_each_pair's_order": {"agree": 3, "disagree": 0}, "mean_difference": -0.07, "mean_absolute_difference_as_percent_of_the_mean_size": 9.3, "mean_absolute_difference_in_changes_between_members_as_percent_of_their_mean_size": 221.4}}}, {"quantity": "segregation energy of the lowest state, in eV (negative where it's bound)", "methods_and_checks": ["r²SCAN forms and saddles in the DFT code, from a learned potential's search, with the other methods as single points on those structures, scaled to their own lattices. They're at 0 K, with one defect in a small periodic cell. Each activation energy counts from the lowest state in its own cell, so an interface that binds the mover can have a higher one than the crystal and still carry more. H, B, C, N and O were made to travel only as interstitials. Guests weren't tried inside the liner or cap. This sort missed its lab check, of activation energies along wires' interfaces. Differences between liners or caps were off by 0.39 eV, or 128% of their measured size. Real liners and caps are often amorphous, and ours are crystals."], "members": [{"member": "coincidence interface of Rh(111) with O-terminated α-quartz SiO2(0001)", "note": "For Ca in place of Rh, with one Rh vacancy, at the interface: in this narrow cell it can travel through its periodic image, by a closed row of displaced atoms or by leaving a part of itself behind, which is no lone defect's route. Such forms, and the hops whose proposed paths do so, were set aside. For Ca as an interstitial, or on a site beside an interstitial Rh atom, at the interface: the host can rebuild around it into a structure that is 1.80 eV lower in r²SCAN, at the relaxations' settings. That was set aside, so its forms here are only metastable, and a route through rebuilt ones might have a lower top. For Ca as an interstitial, or on a site beside an interstitial Rh atom, at the interface: it probably lies lower just beyond the searched zone, so it may not stay at the interface.", "r²SCAN": -4.97, "PBEsol": -5.16, "RPBE": -5.14}, {"member": "coincidence interface of Rh(111) with Ti-terminated TiN(111)", "r²SCAN": -0.35, "PBEsol": -0.35, "RPBE": -0.37}, {"member": "coincidence interface of Rh(111) with β-Si3N4(0001)", "note": "For Ca as an interstitial, or on a site beside an interstitial Rh atom, at the interface: it probably lies lower just beyond the searched zone, so it may not stay at the interface.", "r²SCAN": -2.75, "PBEsol": -2.74, "RPBE": -2.53}], "agreement": {"margin": 0.05, "all methods": {"on_each_member's_sign": {"agree": 3, "disagree": 0}, "on_each_pair's_order": {"agree": 3, "disagree": 0}}, "PBEsol against r²SCAN": {"on_each_member's_sign": {"agree": 3, "disagree": 0}, "on_each_pair's_order": {"agree": 3, "disagree": 0}, "mean_difference": -0.06, "mean_absolute_difference_as_percent_of_the_mean_size": 2.5, "mean_absolute_difference_in_changes_between_members_as_percent_of_their_mean_size": 4.3}, "RPBE against r²SCAN": {"on_each_member's_sign": {"agree": 3, "disagree": 0}, "on_each_pair's_order": {"agree": 3, "disagree": 0}, "mean_difference": 0.01, "mean_absolute_difference_as_percent_of_the_mean_size": 5.1, "mean_absolute_difference_in_changes_between_members_as_percent_of_their_mean_size": 8.4}}}, {"quantity": "activation energy in the easiest direction less the perfect crystal's, in eV", "methods_and_checks": ["r²SCAN forms and saddles in the DFT code, from a learned potential's search, with the other methods as single points on those structures, scaled to their own lattices. They're at 0 K, with one defect in a small periodic cell. Each activation energy counts from the lowest state in its own cell, so an interface that binds the mover can have a higher one than the crystal and still carry more. H, B, C, N and O were made to travel only as interstitials. Guests weren't tried inside the liner or cap. This sort missed its lab check, of activation energies along wires' interfaces. Differences between liners or caps were off by 0.39 eV, or 128% of their measured size. Real liners and caps are often amorphous, and ours are crystals."], "members": [{"member": "coincidence interface of Rh(111) with O-terminated α-quartz SiO2(0001)", "note": "For Ca in place of Rh, with one Rh vacancy, at the interface: in this narrow cell it can travel through its periodic image, by a closed row of displaced atoms or by leaving a part of itself behind, which is no lone defect's route. Such forms, and the hops whose proposed paths do so, were set aside. For Ca as an interstitial, or on a site beside an interstitial Rh atom, at the interface: the host can rebuild around it into a structure that is 1.80 eV lower in r²SCAN, at the relaxations' settings. That was set aside, so its forms here are only metastable, and a route through rebuilt ones might have a lower top. For Ca as an interstitial, or on a site beside an interstitial Rh atom, at the interface: it probably lies lower just beyond the searched zone, so it may not stay at the interface.", "r²SCAN": 0.01, "PBEsol": 0.2, "RPBE": 0.58}, {"member": "coincidence interface of Rh(111) with Ti-terminated TiN(111)", "r²SCAN": -0.27, "PBEsol": -0.33, "RPBE": -0.24}, {"member": "coincidence interface of Rh(111) with β-Si3N4(0001)", "note": "For Ca as an interstitial, or on a site beside an interstitial Rh atom, at the interface: it probably lies lower just beyond the searched zone, so it may not stay at the interface.", "r²SCAN": -0.11, "PBEsol": -0.52, "RPBE": -0.16}], "agreement": {"margin": 0.05, "all methods": {"on_each_member's_sign": {"agree": 2, "disagree": 0, "too_close_to_tell": 1}, "on_each_pair's_order": {"agree": 2, "disagree": 1}}, "PBEsol against r²SCAN": {"on_each_member's_sign": {"agree": 2, "disagree": 0, "too_close_to_tell": 1}, "on_each_pair's_order": {"agree": 2, "disagree": 1}, "mean_difference": -0.0933, "mean_absolute_difference_as_percent_of_the_mean_size": 169.2, "mean_absolute_difference_in_changes_between_members_as_percent_of_their_mean_size": 214.3}, "RPBE against r²SCAN": {"on_each_member's_sign": {"agree": 2, "disagree": 0, "too_close_to_tell": 1}, "on_each_pair's_order": {"agree": 3, "disagree": 0}, "mean_difference": 0.183, "mean_absolute_difference_as_percent_of_the_mean_size": 166.7, "mean_absolute_difference_in_changes_between_members_as_percent_of_their_mean_size": 221.4}}}, {"quantity": "activation energy of that mover's dilute flux in the easiest direction less the perfect crystal's, in eV (with the segregation energy counted)", "methods_and_checks": ["r²SCAN forms and saddles in the DFT code, from a learned potential's search, with the other methods as single points on those structures, scaled to their own lattices. They're at 0 K, with one defect in a small periodic cell. Each activation energy counts from the lowest state in its own cell, so an interface that binds the mover can have a higher one than the crystal and still carry more. H, B, C, N and O were made to travel only as interstitials. Guests weren't tried inside the liner or cap. This sort missed its lab check, of activation energies along wires' interfaces. Differences between liners or caps were off by 0.39 eV, or 128% of their measured size. Real liners and caps are often amorphous, and ours are crystals."], "members": [{"member": "coincidence interface of Rh(111) with O-terminated α-quartz SiO2(0001)", "note": "For Ca in place of Rh, with one Rh vacancy, at the interface: in this narrow cell it can travel through its periodic image, by a closed row of displaced atoms or by leaving a part of itself behind, which is no lone defect's route. Such forms, and the hops whose proposed paths do so, were set aside. For Ca as an interstitial, or on a site beside an interstitial Rh atom, at the interface: the host can rebuild around it into a structure that is 1.80 eV lower in r²SCAN, at the relaxations' settings. That was set aside, so its forms here are only metastable, and a route through rebuilt ones might have a lower top. For Ca as an interstitial, or on a site beside an interstitial Rh atom, at the interface: it probably lies lower just beyond the searched zone, so it may not stay at the interface.", "r²SCAN": -4.97, "PBEsol": -4.95, "RPBE": -4.56}, {"member": "coincidence interface of Rh(111) with Ti-terminated TiN(111)", "r²SCAN": -0.62, "PBEsol": -0.69, "RPBE": -0.61}, {"member": "coincidence interface of Rh(111) with β-Si3N4(0001)", "note": "For Ca as an interstitial, or on a site beside an interstitial Rh atom, at the interface: it probably lies lower just beyond the searched zone, so it may not stay at the interface.", "r²SCAN": -2.86, "PBEsol": -3.26, "RPBE": -2.69}], "agreement": {"margin": 0.05, "all methods": {"on_each_member's_sign": {"agree": 3, "disagree": 0}, "on_each_pair's_order": {"agree": 3, "disagree": 0}}, "PBEsol against r²SCAN": {"on_each_member's_sign": {"agree": 3, "disagree": 0}, "on_each_pair's_order": {"agree": 3, "disagree": 0}, "mean_difference": -0.15, "mean_absolute_difference_as_percent_of_the_mean_size": 5.8, "mean_absolute_difference_in_changes_between_members_as_percent_of_their_mean_size": 9.7}, "RPBE against r²SCAN": {"on_each_member's_sign": {"agree": 3, "disagree": 0}, "on_each_pair's_order": {"agree": 3, "disagree": 0}, "mean_difference": 0.197, "mean_absolute_difference_as_percent_of_the_mean_size": 7.0, "mean_absolute_difference_in_changes_between_members_as_percent_of_their_mean_size": 9.2}}}]}